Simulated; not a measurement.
{"reaction": "Sc(Me-amd)Cp2 + AlCl3 → ScCp2Cl + Al(Me-amd)Cl2", "what": "Exchange of ligands in the gas: Me-amd on Sc changes places with Cl on the Al of AlCl3.", "abbreviations": {"Me-amd": "N,N'-dimethylacetamidinate, C4H9N2", "Cp": "cyclopentadienyl, C5H5"}, "about": "One reaction of two uncharged molecules in the gas. The first is a precursor for atomic layer or chemical vapour deposition, a fragment of one or the product of its earlier exchanges, and the other a co-reactant, etchant, by-product or radical that it may meet. Such reactions run where doses overlap, and are only analogues of those on a surface. The reaction was listed by rule, so the same pair may react faster in another way, and its molecules may never have been made. Each is taken as a monomer, though some, such as BH3 and many of Al's, dimerise. Formulas show which atoms are joined, and no multiple bonds.", "method": {"program": "PySCF 2.15.1, in Gaussian basis sets with density fitting. Elements beyond Kr have scalar-relativistic core potentials, and lighter ones no relativity.", "search": "The learned potential OrbMol-v2 searched each molecule's shapes, conformers and spins. It sought the path from random guesses with the bonds half made, and by drawing the free molecules together, and followed each saddle down on both sides. Isomers of one complex are taken to interconvert freely.", "structures": "The lowest few forms of each molecule and the lowest path's saddles were relaxed in ωB97X-D3(BJ), in def2-TZVP with def2-SVP on C and H. So were that path's intermediates, and the reactants' complex and the deepest one where the potential binds them by over 34 kJ/mol, in one whole spin. That functional also gave the harmonic vibrations (by finite differences), the dipoles, the Mayer bond orders and the Hirshfeld charges, whose free atoms are spherical, spin-restricted Hartree–Fock ones.", "energies": "Single points on those structures in def2-TZVPD, with no counterpoise correction. ωB97M-V is the main method, and each molecule has the spin that is lowest in it. Open shells are unrestricted, and so is a singlet saddle, pair's complex or molecule with a partly filled d shell, where ωB97X-D3(BJ) finds that lower. Those states were tested for stability only in that functional, from which the others start. The d⁰ molecules of Cr, Ru and Os were tested too, unless a doubt says otherwise, but are taken as open shells only where all four functionals prefer that by 8 kJ/mol or more, since exact exchange favours it. Other singlet molecules are restricted and untested. r²SCAN has no exact exchange, and usually puts barriers too low. Spin–orbit coupling is left out, but for the levels of free O, OH and halogen atoms, which are from separate first-order PBE0 runs in our DFT code.", "thermal_terms": "Ideal gases at 1 bar, of rigid rotors with unscaled harmonic vibrations, each in one conformer. The entropy of modes under about 100 cm⁻¹ is damped by Grimme's formula. All the methods share these terms.", "rates": "Transition-state theory from the free reactants over each saddle, with Eckart's tunnelling. That is in series with their meeting, as hard spheres 5 Å across, and with the products' parting, by detailed balance with such a meeting (or for a single product, with its falling apart at kT/h). They're forward rates, in the limit of high pressure, with any complex in a steady state. An error of 10 kJ/mol changes one eightfold at 300 °C. The shared entropies' error can be tenfold too, and isn't in the spread."}, "known_errors": ["Against measurements on small molecules, ωB97M-V missed three of our five marks. Its reaction enthalpies are off by 7 kJ/mol on average (8%) in 27 cases with no transition metal, which passed, and by 20 (24%) in 14 with one, which missed. Its 16 rates of abstraction are off threefold on average, which passed. Its 12 other rates are off twentyfold, and their changes between like cases by 106%, which missed. The worst are its only two of transition metals: Ti(NMe2)4 with NH3 is ten million times too slow, for no known reason, and Fe(CO)4 with H2, which changes spin, 20,000 times too fast. Its 20 activation energies are off by 7 kJ/mol (42%), which missed. In that order CCSD(T), which lacks that Ti case, is off by 6%, 16%, elevenfold, eightfold and 21%. Four more cases have no calculated rate. Nearly all the rates are of silanes and germanes, and none is of Mo, W, Ru, Rh or Ir, nor of an exchange between centres, a silylation, an addition to an oxo or a transfer of O.", "In 47 random cases with a rate, most of them small, a separate search from other random starts gave one over ten times higher in 1 (2%), by 300,000 times, and over ten times lower in 2.", "DFT refines only the potential's lowest saddle for a stage, unless that fails. "], "molecules": {"Sc(Me-amd)Cp2": {"spin": "singlet", "reacting_bonds": ["Sc–N 2.18 Å, order 0.58; summed over that group's 2 donor atoms, 1.16"], "charges_e": ["Sc +0.42"], "dipole_D": 2.59, "symmetry_number": 1}, "AlCl3": {"spin": "singlet", "reacting_bonds": ["Al–Cl 2.07 Å, order 1.27"], "charges_e": ["Al +0.54"], "dipole_D": 0.0, "symmetry_number": 6}, "ScCp2Cl": {"spin": "singlet", "reacting_bonds": ["Sc–Cl 2.37 Å, order 1.00"], "charges_e": ["Sc +0.44"], "dipole_D": 3.62, "symmetry_number": 1}, "Al(Me-amd)Cl2": {"spin": "singlet", "reacting_bonds": ["Al–N 1.90 Å, order 0.73; summed over that group's 2 donor atoms, 1.46"], "charges_e": ["Al +0.46"], "dipole_D": 6.82, "symmetry_number": 2}}, "reaction_enthalpy_at_298_K_kJ_mol": {"ωB97M-V": -85.1, "PW6B95-D3(BJ)": -90.5, "PBE0-D3(BJ)": -91.3, "r²SCAN-D4": -86.7, "range": "6.2 kJ/mol, 7% of their mean size", "signs": "agree"}, "of_which_zero_point_kJ_mol": 3.9, "reaction_entropy_at_298_K_J_mol_K": 9.3, "ωB97M-V_reaction_free_energy_at_1_bar_kJ_mol": {"100 °C": -88.4, "200 °C": -89.2, "300 °C": -89.8, "400 °C": -90.4}, "paths": [{"whole_spin": "singlet", "tries": 100, "path": "The lowest found. A lower one may exist.", "stages": [{"no_barrier": "On the potential the free reactants can fall together into an intermediate with both the old and the new bonds with no barrier. ωB97X-D3(BJ) single points at 17 places on that approach, from +7 to -206 kJ/mol over those molecules in their lowest spins, show none over 4 kJ/mol, though one between two of them wouldn't show, and that functional and basis tend to bind more than ωB97M-V does."}, {"no_barrier": "On the potential the free products can fall together into an intermediate with both the old and the new bonds with no barrier. ωB97X-D3(BJ) single points at 23 places on that approach, from +7 to -90 kJ/mol over those molecules in their lowest spins, show none over 4 kJ/mol, though one between two of them wouldn't show, and that functional and basis tend to bind more than ωB97M-V does."}], "lowest_complexes_found": [{"what": "the products' complex", "enthalpy_over_the_free_reactants_at_298_K_kJ_mol": {"ωB97M-V": -185.5, "PW6B95-D3(BJ)": -196.7, "PBE0-D3(BJ)": -188.3, "r²SCAN-D4": -179.5, "range": "17.2 kJ/mol, 9% of their mean size", "signs": "agree"}, "entropy_at_298_K_J_mol_K": -199.0, "parting": ["Sc–N 4.37 Å, order 0.00", "Al–Cl 2.34 Å, order 0.56"], "forming": ["Sc–Cl 2.54 Å, order 0.61", "Al–N 1.92 Å, order 0.74; summed over that group's 2 donor atoms, 1.39"], "other_bonds_between_the_two": ["Sc–Cl 2.55 Å, order 0.57", "C–Al 2.37 Å, order 0.13"], "charge_on_the_first_reactants_atoms_e": 0.16}, {"what": "an intermediate with both the old and the new bonds", "enthalpy_over_the_free_reactants_at_298_K_kJ_mol": {"ωB97M-V": -181.9, "PW6B95-D3(BJ)": -185.5, "PBE0-D3(BJ)": -179.2, "r²SCAN-D4": -172.9, "range": "12.6 kJ/mol, 7% of their mean size", "signs": "agree"}, "entropy_at_298_K_J_mol_K": -223.4, "parting": ["Sc–N 2.27 Å, order 0.48", "Al–Cl 2.20 Å, order 0.77"], "forming": ["Sc–Cl 2.61 Å, order 0.53", "Al–N 1.86 Å, order 0.86"], "charge_on_the_first_reactants_atoms_e": 0.18}]}], "rates": {"no_saddle": "The methods enter only by the reaction's free energy, so their agreement says nothing of the rate's error.", "°C": [100, 200, 300, 400], "log10_rate_constant_cm3_per_molecule_and_s": {"hard spheres": [-9.6, -9.6, -9.5, -9.5]}, "ωB97M-V_log10_chance_per_collision": [0.0, 0.0, 0.0, 0.0], "ωB97M-V_limited_at_300_°C_by": "the reactants' meeting, so this is only a ceiling, and the need to line up can make the real rate far lower"}, "run_times": ["search over shapes, conformers and spins, with the learned potential OrbMol-v2 (36 atoms): 373 s on 16 vCPUs (AMD EPYC).", "ωB97X-D3(BJ) relaxations and vibrations, and single points in four functionals, in PySCF (36 atoms): 10,709 s on 16 vCPUs (AMD EPYC).", "search over shapes, conformers and spins, with the learned potential OrbMol-v2, 3 runs (4 to 22 atoms): 13 to 123 s each on 4 vCPUs (AMD EPYC).", "ωB97X-D3(BJ) relaxations and vibrations, and single points in four functionals, in PySCF (4 atoms): 68 s on 4 vCPUs (AMD EPYC).", "ωB97X-D3(BJ) relaxations and vibrations, and single points in four functionals, in PySCF, 2 runs (18 to 22 atoms): 1,350 to 3,565 s each on 8 vCPUs (AMD EPYC).", "search for a reaction's path, with the learned potential OrbMol-v2 (40 atoms): 3,232 s on 16 vCPUs (AMD EPYC).", "ωB97X-D3(BJ) single points along a path, in PySCF, 2 runs (40 atoms): 1,684 to 1,969 s each on 32 vCPUs (AMD EPYC).", "ωB97X-D3(BJ) relaxation of a complex, its vibrations, and single points in four functionals, in PySCF, 3 runs (40 atoms): 12,102 to 18,075 s each on 32 vCPUs (AMD EPYC)."]}